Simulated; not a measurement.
{"film": "amorphous In–Zn oxide (In:Zn = 2:1)", "defect": "one F in place of an O", "series": "F atoms in place of O in amorphous In–Zn oxide (In:Zn = 2:1), from site to site", "method": "Plane-wave PAW DFT in our DFT code, at the one k-point (¼, ¼, ¼) and at the film's own fixed lattice. r²SCAN found the structures, with the middle of a smooth cutoff at 330 eV in the searches and then at 540 eV. HSE06, DD-PBE0 and HISS are single points at those structures, at 510 eV. DD-PBE0 has 1/ε∞ = 0.246 of exact exchange, by the film's calculated ε∞, and HISS is a double range-separated hybrid. An even number of electrons was relaxed without spin, and then tested for a lower magnetic state in r²SCAN, but not in the hybrids. \"HSE06, relaxed\" is no single point, but has each structure converged again in HSE06. At each charge DFT relaxed starting structures about the site. Where a first round of those gave a form of the wanted sort, with an even number of electrons, a learned potential proposed more. The lowest form of that sort was taken, which needn't be the lowest in the cell. Where hops were searched, it then settled, step by step, into any lower minimum that it reaches with its charge kept, either over less than 0.2 eV or, if that minimum is no hop away, by a way no higher than its lowest hop. The film wasn't annealed about it. At +1 it's the ion F⁻ at the chosen O's site, or within 2.5 Å of it. At −1, r²SCAN searched for a form that traps two further electrons on metals, of which one lies within 4.2 Å of that site or of the ion. Where there is none, or the level (+1/−1) lies over the conduction edge, it's a shallow donor as far as this search shows, and any such trap is at most metastable. Its starts had the ion at or beside its site, so that form and level are for an ion that has had no time to diffuse away. Parting into a neutral vacancy and a distant ion is often lower, and is estimated apart, where both were calculated. That adds the vacancy's formation energy to that of the added ion that is its cell's lowest in r²SCAN, with no interaction or barrier. Charge 0 wasn't searched, since all three traps of one electron that we tested gave it to the band in a larger cell. A hop moves the defect by over 1.5 Å, or changes which anions are bonded to each other. It keeps its charge all the way, and in r²SCAN has a barrier back of at least 0.15 eV. Ways on which the charge leaves for a band weren't aimed at, and don't count. A move of under 2.5 Å counts only if the ion both loses a metal and gains one. Changing places with an O was hardly searched. A hop may only cross the void that it's in, and leaving that can take several times as much, so the lowest doesn't show how mobile it is. Its hops were aimed at places between the film's atoms. Most leave its own site vacant, though an O may move in. Those by way of a second vacancy, which may be far lower, weren't searched. A hop's barrier is r²SCAN's highest saddle over the start, with no zero-point energy or correction for images. Where it has several, those within 0.1 eV of that one were tested too, and some lower ones, as where its prefactor is large. Its rate adds the waiting time over any of them that lengthens the wait by a quarter or more in some method. An untested one may still be the slowest. A rate is along that one way, and counts no time in any minimum but the start. A hop's end may fall further. A single hop may be undone, so these aren't the activation energies of diffusion. Climbing-image nudged elastic bands (NEBs) ran towards the likeliest neighbouring minima. A saddle was sought at each hump, and any that converged was relaxed down both sides, until saddles, or NEBs with no hump, joined the two ends, or a few rounds had run. The lowest hops found are given, with each sort of end in turn. Rates are from harmonic transition-state theory with quantum modes and no thermal expansion, times Skodje and Truhlar's tunnelling factor for a parabolic barrier. A prefactor is one saddle's rate divided by exp(−barrier/kT), so it includes the zero-point energy, which the barrier leaves out. Every method's rate has r²SCAN's prefactor, in which any other mode within 15 cm⁻¹ of zero counts as 15. The modes are the whole cell's, at the lower cutoff. Structures and charges are r²SCAN's. A way that was still unjoined after a few rounds of NEBs was dropped, unless those put it under every joined hop, in which case more were run. In, Ga and Zn count as bonded to O, F or N within 2.65, 2.35 and 2.5 Å, and to Cl within 0.35 more. Two anions are bonded within 2.1 Å, or 2.3 with Cl. A metal's count of O leaves out an added O₂. Its bond to O is broken or made if it passes that length by 0.15 Å on both sides.", "film's_making": "The film is modelled by 8 cubic, periodic and stoichiometric cells of 168 atoms, with no surface and no hydrogen of their own. A learned potential cooled each from a melt, at 30 K/ps from 1,900 to 700 K, at no pressure. Most compositions were cooled more slowly, but those like this one then tend to crystallise. r²SCAN relaxed the cells to zero pressure, though a cube keeps a shear stress of about 1 GPa, and aged them: it put a vacancy (neutral, and +2) or a proton at each O, or a hydride beside each metal atom, relaxed, undid that and relaxed again, and kept any form that was over 0.04 eV lower with no O–O or metal–metal bond. A wider search can still find lower ones. A sputtered or ALD film isn't made so, and its structure may differ.", "known_errors": "At 14 sites of seven such defects in two compositions, r²SCAN's search was repeated with about twice the starts and paths. Two, of F and Cl in an O's place, found lower starts and hadn't ended. Of the others' 14 lowest barriers, eight stayed within 0.05 eV, and six fell, by 3 to 23%, so a lower hop is often missed. Converged again in cells four times as large, in r²SCAN at the lower cutoff, 13 barriers moved by 0.06 eV (root mean square; 4% of their mean), and one of them by about 20%. Another, which moves 26 atoms, didn't converge there. At the same structures, 94 r²SCAN barriers, none of them O₂'s, differed in VASP by 0.05 eV (root mean square; 4% of their mean), and the oxide ion's by 9%. Against the RPA at the same structures, 131 barriers of F, Cl, N₂ and the oxide ion differed by 8% in r²SCAN, 4% in HSE06, 5% in DD-PBE0 and 14% in HISS (root mean squares, over their mean of 1.3 eV). These defects' prefactors weren't tested, and nor was the harmonic approximation.", "lab_check": "We know of no measured barrier or rate that is surely this defect's, so these values are unchecked.", "cell": {"atoms": "In48 Zn24 O96", "side_Å": 13.03, "film's_density_g/cm³": 6.48}, "site": "cell 3, site 147 (In3Zn), an O that was chosen at random, apart from its cell's others", "charges": [{"charge": "+1", "start": {"it_is": "a fluoride ion", "its_anions": [{"atom": "F", "its_metals_(and_how_many_O_each_has)": "In at 2.20 Å (4 O), In at 2.28 Å (5 O), In at 2.34 Å (5 O)", "Bader_charge_e": -0.81}]}, "search": "18 relaxations at neighbouring places, 12 NEBs and 15 saddles, some of which may be the same", "hops": [{"hop": "F moves to another place", "its_move_Å": 3.41, "its_metals": {"kept": "In", "lost": "In2", "gained": "In3"}, "from_its_site_at_the_start_and_the_end_Å": [0.2, 3.5], "an_O_ends_within_1_Å_of_where_it_was": false, "saddles_on_the_way": 1, "film's_change": {"furthest_move": "F by 3.41 Å", "move_over_0.5_Å": "1 F, 3 O and 2 Zn", "bonds_broken": "4 In–O and 2 Zn–O", "bonds_made": "2 In–O and 2 Zn–O"}, "saddle": {"its_unstable_mode_moves_most": "F", "its_anions": [{"atom": "F", "its_metals_(and_how_many_O_each_has)": "In at 2.05 Å (5 O), In at 2.08 Å (4 O), In at 2.46 Å (5 O)", "Bader_charge_e": -0.8}], "atoms_within_3.5_Å_of_the_moving_F_xyz": "F 0.00 0.00 0.00; In -1.68 -1.03 0.55; In 1.21 1.02 -1.35; In 0.95 0.87 2.09; O 2.33 0.61 0.53; O -1.01 0.29 2.38; O -0.20 -2.69 0.44; O -0.40 2.40 -1.24; O -2.26 -0.75 -1.48; O 0.54 -0.28 -2.86; O 1.64 -1.21 2.57; In -1.17 3.13 0.54; Zn -1.26 -0.91 -3.11", "imaginary_wavenumber_cm⁻¹": 68}, "end": {"it_is": "a fluoride ion", "its_anions": [{"atom": "F", "its_metals_(and_how_many_O_each_has)": "In at 2.14 Å (5 O), In at 2.20 Å (4 O), In at 2.35 Å (5 O), In at 2.61 Å (5 O)", "Bader_charge_e": -0.81}]}, "end_over_the_start_eV": {"r²SCAN": 0.82, "HSE06": 0.71, "DD-PBE0": 0.72, "HISS": 0.62, "HSE06, relaxed": 0.7}, "barrier_eV": {"r²SCAN": 1.08, "HSE06": 0.97, "DD-PBE0": 0.98, "HISS": 0.87, "HSE06, relaxed": 0.95}, "barrier's_range_across_methods": {"eV": 0.21, "percent_of_their_mean": 22}, "zero-point_change_eV": 0.02, "rates": {"100 °C": {"prefactor_THz": 4.8, "log10_of_the_rate_per_second": {"r²SCAN": -1.9, "HSE06": -0.4, "DD-PBE0": -0.5, "HISS": 0.9, "HSE06, relaxed": -0.1}, "range_in_decades": 2.9}, "250 °C": {"prefactor_THz": 5.7, "log10_of_the_rate_per_second": {"r²SCAN": 2.3, "HSE06": 3.4, "DD-PBE0": 3.4, "HISS": 4.4, "HSE06, relaxed": 3.6}, "range_in_decades": 2.1}, "400 °C": {"prefactor_THz": 6.1, "log10_of_the_rate_per_second": {"r²SCAN": 4.7, "HSE06": 5.5, "DD-PBE0": 5.5, "HISS": 6.3, "HSE06, relaxed": 5.7}, "range_in_decades": 1.6}}}], "barriers_of_the_other_hops_that_were_found,_in_r²SCAN_at_the_lower_cutoff_eV": [1.66, 1.66, 1.86, 1.97]}], "note_on_the_runs": "A run of rough relaxations has up to four, with the time of all and the steps of the longest.", "run_times": ["rough r²SCAN relaxations of a search, in our DFT code, 5 runs (168 atoms): 428 to 1,171 s each on 4 vCPUs (AMD EPYC, Intel Xeon).", "rough r²SCAN bands, with their saddles and descents, in our DFT code, 12 runs (168 atoms): 435 to 5,689 s each on 4 vCPUs (AMD EPYC, Intel Xeon).", "r²SCAN saddle search and single point, in our DFT code (168 atoms): 274 s on 8 vCPUs (AMD EPYC).", "single points in HSE06, DD-PBE0, HISS, with the search for lower states, in our DFT code, 2 runs (168 atoms): 41 to 43 s each on one H100.", "HSE06 saddle search and single point, in our DFT code (168 atoms): 38 s on one H100.", "r²SCAN relaxation and single point, in our DFT code (168 atoms): 168 s on 8 vCPUs (AMD EPYC).", "HSE06 relaxation and single point, in our DFT code (168 atoms): 32 s on one H100.", "the whole cell's rough r²SCAN force constants, by finite differences, in our DFT code, 2 runs (168 atoms): 225 to 252 s each on one H100."]}